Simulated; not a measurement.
{"series": "Pairs of Sr on a site of Zr with a defect on a site of Zr in monoclinic ZrO2, at the charge -2", "what_changes": "the partner", "about": "These values are gathered from the members' own records, and the series may have further members that aren't given here. A pair of members is compared in the methods that have both. The methods disagree on it if two put it in opposite orders, each by more than any stated margin, and it's otherwise too close to tell if one is within that margin. Signs are counted likewise. A percentage is null where the mean size is within the margin. Agreement between methods doesn't show that they're right.", "quantities": [{"quantity": "the relaxation volume with the Fermi level tied to the valence band's edge, in Å³", "methods_and_checks": ["Plane-wave PAW DFT, from supercells' stresses, with each method on its own lattice. Against measurements, and as a share of their mean size, HSE06 missed the volumes of 12 dopants in Si, Ge, GaAs and diamond by 20% on average, the pressure shifts of 16 levels in Si, Ge, GaAs and InP by 19%, and the traceless dipoles of 6 defects in Si and diamond by 26%, with every clear sign right. Most of those levels' shifts are largely the band's own. No other host was checked, and so no oxide or nitride."], "members": [{"member": "Ge on a site of Zr", "HSE06": 8.7, "DD-r²SCAN": 11.1, "r²SCAN": 11.3}, {"member": "Nb on a site of Zr", "HSE06": 10.2, "DD-r²SCAN": 11.6, "r²SCAN": 11.5}, {"member": "Si on a site of Zr", "HSE06": 18.1, "DD-r²SCAN": 23.2, "r²SCAN": 23.0}, {"member": "Ta on a site of Zr", "HSE06": 10.1, "DD-r²SCAN": 11.6, "r²SCAN": 11.2}, {"member": "Ti on a site of Zr", "HSE06": 10.1, "DD-r²SCAN": 12.4, "r²SCAN": 12.3}], "agreement": {"margin": 0.7, "all methods": {"on_each_member's_sign": {"agree": 5, "disagree": 0}, "on_each_pair's_order": {"agree": 5, "disagree": 0, "too_close_to_tell": 5}}, "DD-r²SCAN against HSE06": {"on_each_member's_sign": {"agree": 5, "disagree": 0}, "on_each_pair's_order": {"agree": 5, "disagree": 0, "too_close_to_tell": 5}, "mean_difference": 2.54, "mean_absolute_difference_as_percent_of_the_mean_size": 22.2, "mean_absolute_difference_in_changes_between_members_as_percent_of_their_mean_size": 43.9}, "r²SCAN against HSE06": {"on_each_member's_sign": {"agree": 5, "disagree": 0}, "on_each_pair's_order": {"agree": 5, "disagree": 0, "too_close_to_tell": 5}, "mean_difference": 2.42, "mean_absolute_difference_as_percent_of_the_mean_size": 21.2, "mean_absolute_difference_in_changes_between_members_as_percent_of_their_mean_size": 47.1}}}]}